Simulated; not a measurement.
{"formula": "CsSr2BiO5", "space_group": "Immm", "property": "effective masses", "method": {"name": "r²SCAN without spin–orbit coupling or phonons, as the bare bands' conductivity masses, averaged over each edge's carriers at 300 K", "program": "The DFT code and BoltzTraP2 26.3.1", "known_error": "We have no test on bands as narrow as its holes', whose masses depend strongly on the functional, and whose real carriers often hop as small polarons, while in our tests the electrons' masses of 12 semiconductors were 8% off HSE06's."}, "notes": ["A carrier's mass is the harmonic mean over directions.", "The distance to the next band is the least at one k-point, among the states within 0.1 eV of the edge.", "Spin–orbit coupling on its heavy atoms can change the masses markedly.", "Coordinates of k are in the reciprocal axes of the conventional cell.", "The remaining notes are on the crystal's structure and ground state.", "The gap in r²SCAN is typically 20 to 30% too narrow, by our tests."], "values": {"electron_mass_mₑ": 0.62, "electron_masses_by_direction_mₑ": {"along c": 0.5, "along a": 0.52, "along b": 1.1}, "electron_density_of_states_mass_mₑ": 0.62, "effective_density_of_conduction_states_at_300_K_per_cm3": 1.2e+19, "conduction_bottom_at": "Γ", "distance_to_the_next_conduction_band_eV": 3.5, "hole_mass_mₑ": 3.9, "hole_masses_by_direction_mₑ": {"along b": 1.9, "along c": 6.8, "along a": 9.9}, "hole_density_of_states_mass_mₑ": 6.9, "effective_density_of_valence_states_at_300_K_per_cm3": 4.5e+20, "valence_top_at": "zone-boundary point k = (0.5, 0, 0.5)", "distance_to_the_next_valence_band_eV": 0.14}, "structure": {"cell": {"a": 4.277, "b": 6.462, "c": 11.492}, "sites": [["Cs", "2a", 0, 0, 0], ["Sr", "4j", 0.5, 0, 0.2765], ["Bi", "2c", 0.5, 0.5, 0], ["O", "2d", 0.5, 0, 0.5], ["O", "8l", 0, 0.2145, 0.3622]], "relaxed_in": "r²SCAN", "starting_structure": "a guess, made by putting other elements into another crystal's structure, and relaxing or resizing it with learned potentials"}, "ground_state": {"method": "r²SCAN", "program": "dft", "energy_above_hull_meV_per_atom": 0, "magnetic_order": "none"}, "run_times": {"this_property": ["r²SCAN single point with band energies (9 atoms, 72 k-points, bands at 65 k-points): 11 s on 4 vCPUs (AMD EPYC).", "r²SCAN single point with band energies, 4 runs (9 atoms, 72 k-points): from 6 s (bands at 320 k-points) to 17 s (bands at 255 k-points) on 16 vCPUs, summing to 43 s.", "BoltzTraP2, band interpolation and Boltzmann transport (9 atoms, 4 bands, 564 irreducible k-points): 9 s on 4 vCPUs (AMD EPYC).", "Together these used 13 vCPU-minutes."]}}